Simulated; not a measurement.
{"subject": "Diffusion of Mo along the coincidence interface of Rh(111) with Al-terminated α-Al2O3(0001)", "series": ["Solutes and the host's own atoms diffusing along the coincidence interface of Rh(111) with Al-terminated α-Al2O3(0001), in which the moving element changes", "Diffusion of Mo along interfaces of Rh (fcc), in which the liner or cap changes"], "method": "Plane-wave PAW r²SCAN, at a cutoff of 540 eV, with no spin–orbit coupling, zero-point energy, tunnelling or entropy. The periodic cell has 164 sites and one defect, 9.3 Å from its images. Its size is fixed, as are the atoms at its second interface, 15.2 Å away through the Rh and 9.7 Å on the other side. The perfect crystal's cell has 108 sites, and meshes that are about as dense. A learned potential proposed the defect's forms and the hops between them, some of several atoms at once, from 4.5 Å into the Rh, where heights are negative, to 1.0 Å beyond the interface. The guest wasn't tried on the sites of the Al2O3 or inside that, where it may lie lower. An optimiser of ours then relaxed on r²SCAN's forces the forms that might be lowest, and the forms and saddles of the lowest routes, aiming at 0.03 eV/Å, on 6 k-points and with a Gaussian smearing of 0.25 eV. Those runs had no spin. It passed by those of the host's hops that the potential, corrected by the case's DFT results, put about 0.3 eV or more under their route's top. Hops in which atoms pass from site to site in a ring round the cell were left out. Each relaxed hop was traced from end to end, in steps that move no atom by more than about 1 Å, so a short one may have no points but its ends and its top. No frequencies were calculated. Each energy is a single point on 33 k-points, with a search for lower electronic states, extrapolated from a smearing of 0.15 eV. There the program solves a few k-points and interpolates to the rest, and the search's trials take a coarser mesh. The other methods are such single points on r²SCAN's deciding structures, on 33 k-points, scaled to their own volume of Rh: PBEsol (510 eV, lengths × 0.9943) and RPBE (510 eV, lengths × 1.0142). Lengths, charges and moments are r²SCAN's. A route is a chain of hops that carries Mo on without end, at least partly along the named direction, and its migration barrier is its highest point over that defect's lowest form. A guest and its vacancy or extra atom travel together, within about half the cell's width, so routes on which they part are left out. Each activation energy counts from the lowest state in its own cell, so where the interface binds the mover it can have a higher one than the crystal and still carry more. An activation energy adds the cost of forming that defect from the lowest state of Mo in the same cell, with the host's atoms taken from or given to the perfect crystal.", "known_errors": "In random cases without a gap, a second search, twice as hard and on another potential, changed the easiest direction's value by 0.03 eV on average (2% of the mean value), and by over 0.1 eV in 4 of 32, and the other direction's by 0.02 eV on average (1% of the mean value), and by over 0.1 eV in 3 of 32. In tests, mostly of metals' grain boundaries, a new search in a cell of about twice the area changed the easiest direction's value by 0.15 eV on average (8% of the mean value), and by over 0.1 eV in 7 of 12, and the other direction's by 0.13 eV on average (6% of the mean value), and by over 0.1 eV in 3 of 11. One ordered boundary or interface at 0 K isn't a real one, which is more disordered and has many routes.", "lab_check": "This sort missed its lab check, of activation energies along wires' interfaces. Differences between liners or caps were off by 0.39 eV, or 128% of their measured size. Real liners and caps are often amorphous, and ours are crystals.", "clean_interface": {"method": "r²SCAN", "surface_cells_of_wire_and_partner": [3, 1], "angle_between_their_shortest_lattice_vectors_deg": 30.0, "wire_strain_percent": 0, "partner_principal_strains_percent": [-2.2, -2.2], "wire_thickness_A": 15.2, "partner_thickness_A": 9.7, "wire_atoms_in_a_full_layer": 12, "wire_atoms_added_at_the_interface": 0, "wires_outer_layers": [{"atoms": 12, "spacing_from_the_partners_first_layer_A": 1.94}], "pairs_across_the_interface": {"Rh-Al": {"shortest_A": 2.54, "within_3.16_A": {"pairs_per_nm2": 16.0, "mean_A": 2.54}}, "Rh-O": {"shortest_A": 2.33, "within_2.5_A": {"pairs_per_nm2": 16.0, "mean_A": 2.33}}}, "work_of_separation_J_m2": 1.43, "work_of_parting_one_layer_within_the_wire_J_m2": 4.7, "found_by": "learned potentials' searches over translations and the number of the wire's atoms, with the lowest forms relaxed in r²SCAN. The orientation and termination were chosen, and the interface was kept sharp.", "works_between_the_materials": "They're of this form in a slab with the oxide's far face bare, since a second interface raises them."}, "in_the_perfect_crystal": [{"defect": "Mo on a site", "searched": {"PET-MAD": {"starts": 5, "forms": 1}, "r²SCAN": {"forms": 1}}, "forms": [{"form": "A", "Mo": {"neighbours_A": {"Rh": [2.67, 2.67, 2.67, 2.67, 2.67, 2.67, 2.67, 2.67, 2.67, 2.67, 2.67, 2.67]}, "next_atom_beyond_those_A": 3.8, "Voronoi_volume_A3": 13.5, "from_the_nearest_Rh_site_A": 0.0, "Bader_charge_e": 1.08}, "over_the_lowest_form_eV": {"r²SCAN": 0.0}}], "lowest_form_over_the_lowest_state_of_Mo_here_eV": {"r²SCAN": 0.0, "PBEsol": 0.0, "RPBE": 0.0}}, {"defect": "Mo in place of Rh, with one Rh vacancy", "searched": {"PET-MAD": {"starts": 20, "forms": 6, "paths": 12}, "r²SCAN": {"forms": 3, "paths": 2}}, "forms": [{"form": "A", "Mo": {"neighbours_A": {"Rh": [2.65, 2.65, 2.65, 2.65, 2.67, 2.67, 2.68, 2.69, 2.69, 2.69, 2.69, 2.72]}, "next_atom_beyond_those_A": 3.77, "Voronoi_volume_A3": 13.5, "from_the_nearest_Rh_site_A": 0.04, "Bader_charge_e": 1.09}, "emptiest_Rh_site_before_it_was_emptied": {"neighbours_A": {"Rh": [2.69, 2.69, 2.69, 2.69, 2.69, 2.69, 2.69, 2.69, 2.69, 2.69, 2.69, 2.69]}, "next_atom_beyond_those_A": 3.8, "Voronoi_volume_A3": 13.7}, "nearest_atom_to_that_site_now_A": 2.64, "Mo_to_that_A": 5.33, "over_the_lowest_form_eV": {"r²SCAN": 0.0}}, {"form": "B", "Mo": {"neighbours_A": {"Rh": [2.67, 2.67, 2.67, 2.67, 2.67, 2.67, 2.67, 2.67, 2.67, 2.67, 2.67, 2.68]}, "next_atom_beyond_those_A": 3.8, "Voronoi_volume_A3": 13.5, "from_the_nearest_Rh_site_A": 0.0, "Bader_charge_e": 1.09}, "emptiest_Rh_site_before_it_was_emptied": {"neighbours_A": {"Rh": [2.69, 2.69, 2.69, 2.69, 2.69, 2.69, 2.69, 2.69, 2.69, 2.69, 2.69, 2.69]}, "next_atom_beyond_those_A": 3.8, "Voronoi_volume_A3": 13.7}, "nearest_atom_to_that_site_now_A": 2.63, "Mo_to_that_A": 7.11, "over_the_lowest_form_eV": {"r²SCAN": 0.04}}, {"form": "C", "Mo": {"neighbours_A": {"Rh": [2.62, 2.62, 2.62, 2.62, 2.67, 2.67, 2.68, 2.7, 2.7, 2.7, 2.7]}, "next_atom_beyond_those_A": 3.74, "Voronoi_volume_A3": 14.3, "from_the_nearest_Rh_site_A": 0.05, "Bader_charge_e": 1.08}, "emptiest_Rh_site_before_it_was_emptied": {"neighbours_A": {"Rh": [2.69, 2.69, 2.69, 2.69, 2.69, 2.69, 2.69, 2.69, 2.69, 2.69, 2.69, 2.69]}, "next_atom_beyond_those_A": 3.8, "Voronoi_volume_A3": 13.7}, "nearest_atom_to_that_site_now_A": 2.63, "Mo_to_that_A": 2.64, "over_the_lowest_form_eV": {"r²SCAN": 0.15}}], "lowest_form_over_the_lowest_state_of_Mo_here_eV": {"r²SCAN": 1.73, "PBEsol": 1.97, "RPBE": 1.63}, "main_hops": [{"hop": 1, "between_forms": ["C", "C"], "atoms_that_move_A": [["Mo", 2.59]], "Mo_at_the_top": {"neighbours_A": {"Rh": [2.42, 2.42, 2.42, 2.43, 2.91, 2.91, 2.93, 2.93]}, "next_atom_beyond_those_A": 3.53, "Voronoi_volume_A3": 16.9, "Bader_charge_e": 1.09}, "top_over_its_two_ends_eV": {"r²SCAN": [2.05, 2.05]}, "top_over_the_lowest_form_eV": {"r²SCAN": 2.2}}], "lowest_route_in_any_direction": {"hops_in_a_repeat": 4, "repeat_A": 2.69, "highest_hop": 1, "migration_barrier_eV": {"r²SCAN": 2.2, "PBEsol": 2.26, "RPBE": 2.06}}}, {"defect": "Mo as an interstitial, or on a site beside an interstitial Rh atom", "not_calculated": "The learned potential put this defect's forms, and any routes that it found, over 1 eV above another's."}], "at_the_interface": [{"defect": "Mo on a site", "searched": {"PET-MAD": {"starts": 20, "forms": 5}, "r²SCAN": {"forms": 4}}, "forms": [{"form": "A", "Mo": {"height_A": -3.11, "neighbours_A": {"Rh": [2.62, 2.62, 2.62, 2.66, 2.66, 2.66, 2.66, 2.66, 2.66, 2.69, 2.69, 2.7]}, "next_atom_beyond_those_A": 3.81, "Voronoi_volume_A3": 13.3, "from_the_nearest_Rh_site_A": 0.04, "moment_muB": 0.0}, "over_the_lowest_form_eV": {"r²SCAN": 0.0}}, {"form": "B", "Mo": {"height_A": -0.95, "neighbours_A": {"O": [2.19], "Rh": [2.61, 2.61, 2.62, 2.62, 2.63, 2.63, 2.64, 2.72, 2.72]}, "next_atom_beyond_those_A": 3.36, "Voronoi_volume_A3": 13.2, "from_the_nearest_Rh_site_A": 0.06, "Bader_charge_e": 1.21, "moment_muB": -0.01}, "host_atoms_well_off_their_sites": 1, "over_the_lowest_form_eV": {"r²SCAN": 0.02}}, {"form": "C", "Mo": {"height_A": -3.11, "neighbours_A": {"Rh": [2.66, 2.66, 2.66, 2.66, 2.67, 2.67, 2.68, 2.68, 2.68, 2.7, 2.7, 2.7]}, "next_atom_beyond_those_A": 3.7, "Voronoi_volume_A3": 13.6, "from_the_nearest_Rh_site_A": 0.02, "moment_muB": 0.0}, "over_the_lowest_form_eV": {"r²SCAN": 0.06}}], "lowest_form_over_the_lowest_state_of_Mo_here_eV": {"r²SCAN": 0.0, "PBEsol": 0.0, "RPBE": 0.0}}, {"defect": "Mo in place of Rh, with one Rh vacancy", "searched": {"PET-MAD": {"starts": 82, "forms": 64, "paths": 194}, "r²SCAN": {"forms": 10, "paths": 6, "further_tops_looked_at": 3}}, "forms": [{"form": "A", "Mo": {"height_A": -0.96, "neighbours_A": {"O": [2.18], "Rh": [2.59, 2.6, 2.6, 2.62, 2.64, 2.66, 2.68, 2.72, 2.72]}, "next_atom_beyond_those_A": 3.36, "Voronoi_volume_A3": 13.2, "from_the_nearest_Rh_site_A": 0.08, "Bader_charge_e": 1.24, "moment_muB": -0.01}, "emptiest_Rh_site_before_it_was_emptied": {"height_A": -0.97, "neighbours_A": {"O": [2.33], "Al": [2.54], "Rh": [2.61, 2.61, 2.62, 2.62, 2.66, 2.67, 2.71, 2.84, 2.84]}, "next_atom_beyond_those_A": 3.47, "Voronoi_volume_A3": 13.5}, "nearest_atom_to_that_site_now_A": 2.32, "Mo_to_that_A": 5.25, "host_atoms_well_off_their_sites": 1, "over_the_lowest_form_eV": {"r²SCAN": 0.0}}, {"form": "B", "Mo": {"height_A": -0.94, "neighbours_A": {"O": [2.18], "Rh": [2.56, 2.58, 2.6, 2.62, 2.63, 2.65, 2.69, 2.75]}, "next_atom_beyond_those_A": 3.35, "Voronoi_volume_A3": 14.0, "from_the_nearest_Rh_site_A": 0.1, "Bader_charge_e": 1.21, "moment_muB": -0.01}, "emptiest_Rh_site_before_it_was_emptied": {"height_A": -0.97, "neighbours_A": {"O": [2.33], "Al": [2.54], "Rh": [2.61, 2.61, 2.62, 2.62, 2.66, 2.67, 2.71, 2.84, 2.84]}, "next_atom_beyond_those_A": 3.47, "Voronoi_volume_A3": 13.5}, "nearest_atom_to_that_site_now_A": 2.31, "Mo_to_that_A": 2.54, "host_atoms_well_off_their_sites": 1, "over_the_lowest_form_eV": {"r²SCAN": 0.16}}, {"form": "C", "Mo": {"height_A": -1.05, "neighbours_A": {"O": [2.29], "Rh": [2.47, 2.48, 2.55, 2.55, 2.65, 2.66, 2.9, 2.94], "Al": [2.72]}, "next_atom_beyond_those_A": 3.44, "Voronoi_volume_A3": 14.3, "from_the_nearest_Rh_site_A": 0.17, "Bader_charge_e": 1.11, "moment_muB": -0.01}, "emptiest_Rh_site_before_it_was_emptied": {"height_A": -0.97, "neighbours_A": {"O": [2.33], "Al": [2.54], "Rh": [2.61, 2.61, 2.62, 2.62, 2.66, 2.67, 2.71, 2.84, 2.84]}, "next_atom_beyond_those_A": 3.47, "Voronoi_volume_A3": 13.5}, "nearest_atom_to_that_site_now_A": 2.37, "Mo_to_that_A": 2.47, "host_atoms_well_off_their_sites": 1, "over_the_lowest_form_eV": {"r²SCAN": 1.11}}], "main_hops": [{"hop": 1, "between_forms": ["B", "C"], "atoms_that_move_A": [["Mo", 2.39]], "Mo_at_the_top": {"height_A": -0.6, "neighbours_A": {"O": [2.12, 2.45], "Rh": [2.27, 2.46, 2.67]}, "next_atom_beyond_those_A": 2.89, "Voronoi_volume_A3": 15.2, "Bader_charge_e": 1.27, "moment_muB": -0.55}, "top_over_its_two_ends_eV": {"r²SCAN": [1.75, 0.8]}, "top_over_the_lowest_form_eV": {"r²SCAN": 1.91}}], "lowest_route_along_[-101]": {"hops_in_a_repeat": 10, "repeat_A": {"[-101]": 4.03, "[1-21]": 2.33}, "highest_hop": 1, "migration_barrier_eV": {"r²SCAN": 1.91, "PBEsol": 2.0, "RPBE": 1.79}}, "lowest_route_along_[1-21]": {"hops_in_a_repeat": 10, "repeat_A": {"[-101]": 4.03, "[1-21]": 2.33}, "highest_hop": 1, "migration_barrier_eV": {"r²SCAN": 1.91, "PBEsol": 2.0, "RPBE": 1.79}}}, {"defect": "Mo as an interstitial, or on a site beside an interstitial Rh atom", "not_calculated": "The learned potential put this defect's forms, and any routes that it found, over 1 eV above another's."}], "no_result": "These searches give no activation energy along the interface, since its energies there include the clean cell's own gain.", "run_times": ["search for forms and paths on the learned potential PET-MAD, 14 runs (107 to 164 atoms): 3 to 2,682 s each on 8 vCPUs (AMD EPYC, Intel Xeon).", "search for forms and paths on the learned potential PET-MAD, 2 runs (163 to 165 atoms): 1,328 to 1,752 s each on 16 vCPUs (AMD EPYC, Intel Xeon).", "force constants on the learned potential PET-MAD, from which DFT's optimiser starts, 9 runs (163 to 164 atoms): 59 to 139 s each on 8 vCPUs (AMD EPYC, Intel Xeon).", "r²SCAN relaxations of forms, paths and saddles in the DFT code, 10 runs (163 to 164 atoms): 24 to 98 s each on one H100.", "r²SCAN single point, with a search for lower electronic states, in the DFT code, 12 runs (107 to 164 atoms): 40 to 135 s each on one H100.", "PBEsol stresses of the perfect crystal, for its lattice, in the DFT code (1 atoms): 6 s on 16 vCPUs (AMD EPYC).", "PBEsol single point, with a search for lower electronic states, in the DFT code, 9 runs (107 to 164 atoms): 22 to 35 s each on one H100.", "RPBE stresses of the perfect crystal, for its lattice, in the DFT code (1 atoms): 5 s on 16 vCPUs (AMD EPYC).", "RPBE single point, with a search for lower electronic states, in the DFT code, 9 runs (107 to 164 atoms): 24 to 39 s each on one H100.", "r²SCAN single point, with a search for lower electronic states, in the DFT code, 2 runs (108 to 164 atoms): 37 to 96 s each on one H200.", "PBEsol single point, with a search for lower electronic states, in the DFT code (164 atoms): 34 s on one H200.", "RPBE single point, with a search for lower electronic states, in the DFT code (164 atoms): 40 s on one H200.", "r²SCAN relaxations of forms, paths and saddles in the DFT code, 6 runs (107 to 108 atoms): 295 to 704 s each on 8 vCPUs (AMD EPYC 9755, Intel Xeon 6975P-C)."]}